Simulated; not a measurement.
{"formula": "CaRuRhC2", "space_group": "I-4m2", "property": "plasma frequency and Fermi velocity", "method": {"name": "r²SCAN", "program": "The DFT code and BoltzTraP2 26.3.1", "known_error": "In our tests on 28 metals, its plasma frequencies missed the measured ones by 13% in the median and were mostly too high, most of all in the magnets Fe and FeSn, at 1.7 and 2.6 times the measured."}, "notes": ["BoltzTraP2 interpolated the bands from 264 irreducible k-points. The sums over the Fermi surface are at 300 K, without spin–orbit coupling. The plasma frequency is Drude's, unscreened. All electrons are taken to have one mean free path λ, which isn't calculated. Correlations that make electrons heavier are left out."], "structure": {"cell": {"a": 3.721, "c": 10.141}, "sites": [["Ca", "2a", 0, 0, 0], ["Ru", "2c", 0, 0.5, 0.25], ["Rh", "2d", 0, 0.5, 0.75], ["C", "4e", 0, 0, 0.3392]], "relaxed_in": "r²SCAN", "starting_structure": "a guess, made by putting other elements into a known structure and scaling its cell"}, "values": {"plasma_frequency_eV": 3.82, "rms_fermi_velocity_1e5_m_per_s": 4.78, "resistivity_times_mean_free_path_1e-16_ohm_m2": 17.8, "lowest_plasma_frequency_eV": 3.38, "highest_plasma_frequency_eV": 4.02, "resistivity_times_mean_free_path_along_best_axis_1e-16_ohm_m2": 16.5, "resistivity_times_mean_free_path_along_worst_axis_1e-16_ohm_m2": 21.1}, "ground_state": {"method": "r²SCAN", "program": "dft", "energy_above_hull_meV_per_atom": 276, "magnetic_order": "none"}, "notes_on_the_results": {"notes": ["The plasma frequency is 4.02 eV in the ab plane and 3.38 along c, with a root mean square of 3.82. On their own k-mesh, these sums have 0.34 states per eV and atom at the Fermi level.", "The resistivity times λ is 16.5 × 10⁻¹⁶ Ω m² in the ab plane and 21.1 along c, with a harmonic mean of 17.8."]}, "run_times": {"this_property": ["r²SCAN single point with band energies, 3 runs (5 atoms, 800 k-points): from 13 s (bands at 100 k-points) to 23 s (bands at 320 k-points) on 4 vCPUs (AMD EPYC), summing to 56 s.", "BoltzTraP2, band interpolation and Boltzmann transport, 2 runs (5 atoms, 5 bands): 4 s (100 irreducible k-points) and 4 s (264 irreducible k-points) on 4 vCPUs (AMD EPYC).", "Together these used 4.3 vCPU-minutes."]}}